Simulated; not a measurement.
{"series": "Adsorption of the compounds SiX4 on chlorinated rutile TiO₂(110), with 2.6 terminal Cl and 2.6 bridging Cl per nm²", "what_changes": "the ligands", "about": "These values are gathered from the members' own records, and the series may have further members that aren't given here. A pair of members is compared in the methods that have both. The methods disagree on it if two put it in opposite orders, each by more than any stated margin, and it's otherwise too close to tell if one is within that margin. Signs are counted likewise. A percentage is null where the mean size is within the margin. Agreement between methods doesn't show that they're right.", "quantities": [{"quantity": "adsorption energy, in eV", "methods_and_checks": ["Plane-wave PAW DFT, with one adsorbate in a periodic slab's cell. A learned potential proposed the poses, r²SCAN+rVV10 relaxed the best, and the other functionals took its lowest structure, which they relaxed again on metals and left as it was elsewhere, so another form may be lower in them. Each value is for the lowest structure found in which the adsorbate stays whole, counted from the clean slab and the free adsorbate, and is negative for binding. A member that reacted in every start, or in effect in its lowest structure, is missing. Reactions weren't searched for and no barrier was calculated, so a member with no remark on a lower product may be only metastable too. Members can also differ in their cell, as each one's coverage shows, and unlike surfaces in their slab's thickness and in how fully they're ended."], "members": [{"member": "SiH4", "note": "0.9 per nm²; H bonded to the surface's Ti at 2.19 Å; the search also met a lower product of a reaction, at -1.62 eV in r²SCAN+rVV10; its class is unchecked against measurements", "r²SCAN+rVV10": -0.56, "rev-vdW-DF2": -0.48, "RPBE-D3": -0.52, "HSE06-D3": -0.68, "ωB97M-V": -0.63}, {"member": "SiF4", "note": "0.9 per nm²; F bonded to the surface's Ti at 2.39 Å; the search also met a lower product of a reaction, at -0.82 eV in r²SCAN+rVV10; its class is unchecked against measurements", "r²SCAN+rVV10": -0.76, "rev-vdW-DF2": -0.5, "RPBE-D3": -0.39, "HSE06-D3": -0.69, "ωB97M-V": -0.77}, {"member": "SiCl4", "note": "0.9 per nm²; Cl partly bonded to the surface's Ti at 3.10 Å; its class is unchecked against measurements", "r²SCAN+rVV10": -0.55, "rev-vdW-DF2": -0.46, "RPBE-D3": -0.46, "HSE06-D3": -0.74, "ωB97M-V": -0.63}, {"member": "SiMe4", "note": "0.9 per nm²; C partly bonded to the surface's Ti at 2.82 Å; the search also met a lower product of a reaction, at -1.21 eV in r²SCAN+rVV10; its class is unchecked against measurements", "r²SCAN+rVV10": -0.64, "rev-vdW-DF2": -0.53, "RPBE-D3": -0.67, "HSE06-D3": -0.81, "ωB97M-V": -0.71}, {"member": "Si(OEt)4", "note": "0.9 per nm²; H partly bonded to the surface's Ti at 2.50 Å; its class is unchecked against measurements", "r²SCAN+rVV10": -1.05, "rev-vdW-DF2": -0.85, "RPBE-D3": -0.96, "HSE06-D3": -1.23, "ωB97M-V": -1.22}], "agreement": {"margin": 0.05, "all methods": {"on_each_member's_sign": {"agree": 5, "disagree": 0}, "on_each_pair's_order": {"agree": 5, "disagree": 4, "too_close_to_tell": 1}}, "rev-vdW-DF2 against r²SCAN+rVV10": {"on_each_member's_sign": {"agree": 5, "disagree": 0}, "on_each_pair's_order": {"agree": 5, "disagree": 0, "too_close_to_tell": 5}, "mean_difference": 0.148, "mean_absolute_difference_as_percent_of_the_mean_size": 20.8, "mean_absolute_difference_in_changes_between_members_as_percent_of_their_mean_size": 39.2}, "RPBE-D3 against r²SCAN+rVV10": {"on_each_member's_sign": {"agree": 5, "disagree": 0}, "on_each_pair's_order": {"agree": 6, "disagree": 3, "too_close_to_tell": 1}, "mean_difference": 0.112, "mean_absolute_difference_as_percent_of_the_mean_size": 17.4, "mean_absolute_difference_in_changes_between_members_as_percent_of_their_mean_size": 70.8}, "HSE06-D3 against r²SCAN+rVV10": {"on_each_member's_sign": {"agree": 5, "disagree": 0}, "on_each_pair's_order": {"agree": 6, "disagree": 1, "too_close_to_tell": 3}, "mean_difference": -0.118, "mean_absolute_difference_as_percent_of_the_mean_size": 20.5, "mean_absolute_difference_in_changes_between_members_as_percent_of_their_mean_size": 48.3}, "ωB97M-V against r²SCAN+rVV10": {"on_each_member's_sign": {"agree": 5, "disagree": 0}, "on_each_pair's_order": {"agree": 9, "disagree": 0, "too_close_to_tell": 1}, "mean_difference": -0.08, "mean_absolute_difference_as_percent_of_the_mean_size": 11.2, "mean_absolute_difference_in_changes_between_members_as_percent_of_their_mean_size": 27.5}}}]}